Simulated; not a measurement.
{"formula": "Y7Ir3", "space_group": "P6_3mc", "property": "Bader charges", "method": {"name": "r²SCAN, with Bader's analysis of the density", "program": "our DFT code", "known_error": "In our tests on over 100 crystals, our DFT code's and VASP's mean charges of an element differed by 0.01 e in the median, and by about 0.3 e at most, in perchlorates, where our DFT code's match a calculation with all the electrons."}, "notes": ["Sites are numbered by element in the order of the structure's list, and are given only where an element's atoms differ by 0.05 e or more.", "A Bader charge is not an oxidation state: in a salt it's usually smaller, and in an alloy it also counts how the atoms share the space.", "Our own script averages the atoms' charges, and gives any maximum of the density on a bond between two like atoms of a non-metal or metalloid to those atoms.", "Electrons between the atoms, as in an electride, count as an atom's unless the density has a maximum there.", "The values leave out spin–orbit coupling."], "caution": "The crystal's structure or ground state is in some doubt; see the notes after the results.", "values": {"mean_charges_e": {"Y": 1.24, "Ir": -2.91}, "charges_of_unlike_sites_e": {"Y1": 1.31, "Y2": 1.35, "Y3": 1.12}, "mean_basin_volumes_Å3": {"Y": 20.7, "Ir": 38.7}}, "structure": {"cell": {"a": 9.813, "c": 6.258}, "sites": [["Y", "2b", "1/3", "2/3", 0], ["Y", "6c", 0.1246, 0.8754, 0.2059], ["Y", "6c", 0.4587, 0.5413, 0.5247], ["Ir", "6c", 0.1889, 0.8111, 0.7875]], "relaxed_in": "r²SCAN", "starting_structure": "a guess, made by putting other elements into another crystal's structure, and relaxing or resizing it with learned potentials"}, "ground_state": {"method": "r²SCAN", "program": "our DFT code", "energy_above_hull_meV_per_atom": 27, "magnetic_order": "none"}, "notes_on_the_results": {"notes": ["The remaining notes are on the crystal's structure and ground state.", "The crystal lies 27 meV per atom above another structure of this formula, one built by analogy with a form of Pr₇Ru₃, in space group Pnma."]}, "run_times": {"this_property": ["Our DFT code, r²SCAN single point with Bader charges (20 atoms, 200 k-points): 33 s on 16 vCPUs (Intel Xeon)."]}}